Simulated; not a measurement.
{"formula": "ScPt2Ge", "space_group": "P6_3/mmc", "property": "Bader charges", "method": {"name": "r²SCAN, with Bader's analysis of the density", "program": "our DFT code", "known_error": "In our tests on over 100 crystals, our DFT code's and VASP's mean charges of an element differed by 0.01 e in the median, and by about 0.3 e at most, in perchlorates, where our DFT code's match a calculation with all the electrons."}, "notes": ["A Bader charge is not an oxidation state: in a salt it's usually smaller, and in an alloy it also counts how the atoms share the space.", "Our own script averages the atoms' charges, and gives any maximum of the density on a bond between two like atoms of a non-metal or metalloid to those atoms.", "Electrons between the atoms, as in an electride, count as an atom's unless the density has a maximum there.", "The values leave out spin–orbit coupling."], "values": {"mean_charges_e": {"Sc": 1.73, "Pt": -1.09, "Ge": 0.45}, "mean_basin_volumes_Å3": {"Sc": 10.3, "Pt": 21.5, "Ge": 14.8}}, "structure": {"cell": {"a": 4.252, "c": 8.699}, "sites": [["Sc", "2c", "1/3", "2/3", 0.25], ["Pt", "4f", "1/3", "2/3", 0.5878], ["Ge", "2a", 0, 0, 0]], "relaxed_in": "r²SCAN", "starting_structure": "a guess, made by putting other elements into a known structure and scaling its cell"}, "ground_state": {"method": "r²SCAN", "program": "our DFT code", "energy_above_hull_meV_per_atom": 29, "magnetic_order": "none"}, "notes_on_the_results": {"notes": ["The remaining notes are on the crystal's structure and ground state.", "The crystal lies 29 meV per atom above another structure of this formula, one built by analogy with a form of ScPt₂Si, in space group Cmcm."]}, "run_times": {"this_property": ["Our DFT code, r²SCAN single point with Bader charges (8 atoms, 864 k-points): 18 s on 4 vCPUs (AMD EPYC)."]}}